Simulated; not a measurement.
{"material": "Pnma NiGe(101) on Fd-3m Bi₂Sn₂O₇(110)", "family": "metals on semiconductors and insulators", "design": {"substrate": "Bi2Sn2O7", "film": "NiGe", "fit": 1}, "method": "One abrupt interface between two stoichiometric slabs in vacuum, at 0 K, with the film strained to the substrate. Indices are on the axes of each space group's standard setting. Each crystal was relaxed beforehand in r²SCAN+rVV10 in VASP. The learned potential PET-MAD ranked its faces and endings, and with D3 chose the arrangement, and but for magnetic metals and some other magnets set the film's thinning and inner displacements and each slab's far face, which DFT holds as they are. r²SCAN+rVV10 in our DFT code (PAW, 480 eV, dipole correction) relaxed up to 6 Å on each side of the interface, and the same atoms of each slab alone, for up to three pairs of endings. The values are those of the pair with the highest work of separation less the cost of its two cuts, which is the potential's less what the bare slabs gain in DFT. Band edges are those of the unstrained bulk crystals in HSE06, plus any spin–orbit shift, lined up by the atoms' potentials in each slab's middle, and followed to the interface along any field there. The spin–orbit shifts of Bi₂Sn₂O₇ are HSE06's own, on that build. They're how far the whole zone's edges move, against the mean potential, when the coupling is turned on.", "check_against_measurements": {"summary": "The barriers were compared with published measurements on 249 pairs, whatever face was measured and with a pair's two barriers related by its measured gap, and were 0.45 eV off for electrons and 0.53 for holes (root mean square), with the largest misses on wide gaps. Their differences between two substrates under one metal beat predicting none, though for electrons only narrowly without the gaps of over 5 eV, but those between two metals on one substrate didn't: they were 0.44 eV off against 0.38, though 70% of those measured at 0.2 eV or more had the right sign. The works were compared with those of 62 pairs, mostly from liquid drops on ceramics or glass and then raised by 28% (the median by which the solid metals' calculated surface energies exceed their liquids' measured surface tensions), and were 0.76 J/m² too high on average, most of all on nitrides, SiC and diamond, and their differences were worse than predicting none (1.04 against 0.54 J/m²). The dipole is unchecked. Where two metals' barriers were calculated to differ by 0.65 eV or more, the measured difference was typically a third of that, so a ranking of metals is the calculation's, and may not hold in real contacts. The 25 electron barriers that were calculated at 0.6 eV or less, with 1.5 eV or more for holes, were 0.5 eV too low on average. About a fifth of the library was added after this comparison: most of its magnets, ordered alloys and semimetals, every crystal of over 24 atoms, and those with Pr, Nd or a noble gas. Eleven electron barriers with those metals, seven of them Cr's, were then 0.77 eV off, or 0.43 without Cr on BN, which was 2.2 eV too low. Three more were stopped unfinished.", "properties": {"electron barrier": {"bar": "missed, with an error in a change of substrate of 0.63 eV, against a bar of 0.40 and 1.31 for predicting no change", "least_change_taken_as_resolved": "0.65 eV"}, "hole barrier": {"bar": "missed, with an error in a change of substrate of 0.80 eV, against a bar of 0.40 and 1.71 for predicting no change", "least_change_taken_as_resolved": "0.8 eV"}}, "failed": {"a barrier's change between two metals on one substrate": "an error of 0.44 eV, against a bar of 0.40 and 0.38 for predicting no change", "work of separation": "an error in a change of 1.04 J/m², against a bar of 0.45 and 0.54 for predicting no change"}}, "known_limit": "Against measurements of liquid metals on crystals with a gap, this method's works of separation did worse than predicting no change. They are those of ideal, clean faces, and can be many times the measured ones, above all on diamond, SiC and nitrides. Our DFT code often warns that a k-mesh, which is shifted off Γ, lacks the crystal's symmetry. For 107 bulk crystals with that warning, the HSE06 gaps were within 0.1 eV of VASP's. Its effect on the slabs is untested.", "warnings": ["Nothing tests how far the two crystals would react in time, or whether this interface could be grown. Other faces, endings or oxygen contents can give very different values."], "caution": "Some of these results are doubtful; see the notes after them.", "substrate": {"formula": "Bi2Sn2O7", "space_group": "Fd-3m", "lattice_lengths_A": [10.61, 10.61, 10.61], "face": "(110)", "cells_in_the_ending": 1, "outer_planes_before_relaxing": "O₂, BiSn at 0.3 Å, O₂ at 0.7 Å, Bi₂Sn₂O₆ at 2.2 Å (the cut goes through a plane of O₄, and leaves it partly filled, with O₂)", "on_the_relaxed_bare_face": "each element's outermost atom lies at a depth of 0.0 Å for O, 0.4 Å for Bi and 0.6 Å for Sn", "hse06_gap_eV": 3.37, "r2scan_rvv10_gap_without_spin_orbit_coupling_eV": 3.09, "spin_orbit_coupling_included": true, "bare_ionisation_energy_eV": 7.22, "bare_electron_affinity_eV": 3.84}, "film": {"formula": "NiGe", "space_group": "Pnma", "lattice_lengths_A": [5.315, 3.426, 5.777], "face": "(101)", "cells_in_the_ending": 1, "outer_planes_before_relaxing": "Ge, Ni₂Ge at 0.8 Å, Ni₂Ge at 2.3 Å", "on_the_relaxed_bare_face": "each element's outermost atom lies at a depth of 0.0 Å for Ge and 0.8 Å for Ni", "note": "The lattice lengths are the unstrained crystal's, and the bare levels the strained film's.", "bare_work_function_eV": 4.97}, "fit": "3 cells of NiGe(101) on 1 of Bi₂Sn₂O₇(110), with [10-1] along [1-10], in 79.6 Å² and 182 atoms; the film is strained by +3.2% and −4.4% in the plane and −0.6% along its normal", "values": {"electron_barrier_eV": 1.12, "hole_barrier_eV": 2.26, "work_of_separation_J_per_m2": 1.05, "shortest_distance_across_A": 1.8, "interface_dipole_eV": 0.01}, "standard_errors": {}, "definitions": {"electron_barrier_eV": "The substrate's conduction edge less the Fermi level.", "hole_barrier_eV": "The Fermi level less the substrate's valence edge.", "work_of_separation_J_per_m2": "The energy to part the interface into two relaxed slabs, with the film still strained.", "shortest_distance_across_A": "The shortest distance between an atom of the substrate and one of the film.", "interface_dipole_eV": "How far joining raises the film's levels against the substrate's, from where a common vacuum level puts them."}, "search": ["the learned potential PET-MAD, with D3's dispersion, relaxed 32 placings of 2 pairs of endings, and has a work of separation of 1.04 J/m² for this one", "Bi₂Sn₂O₇ ends, before relaxing and in one cell of its face, in O₂, BiSn at 0.3 Å, O₂ at 0.7 Å, Bi₂Sn₂O₆ at 2.2 Å (the cut goes through a plane of O₄, and leaves it partly filled, with O₂)", "NiGe ends, before relaxing and in one cell of its face, in Ge, Ni₂Ge at 0.8 Å, Ni₂Ge at 2.3 Å"], "other_endings": ["in the same DFT with NiGe ending in Ni₂Ge, Ge at 0.8 Å, Ge at 1.6 Å, Ni₂Ge at 2.4 Å, which ranks 0.35 J/m² behind: electron barrier 0.43 eV, hole barrier 2.95 eV, dipole +0.39 eV and work of separation 0.91 J/m², with a bare work function of 4.66 eV for NiGe and Ge–O nearest across (its joined cell's furthest atom, of O, moved 0.64 Å)"], "bonding": "shortest distance across 1.80 Å (Ge–O, the film's atom first); contacts within 1.17 times their covalent radii and 0.7 Å of both atoms' shortest: Ge–O 3.8 per nm² at 1.80–1.94 Å, Ni–Sn 1.3 per nm² at 2.49 Å, Ni–Bi 1.3 per nm² at 2.67 Å", "structure": {"cell_A": [[7.503, 0.0, 0.0], [0.0, 10.61, 0.0], [0.0, 0.0, 44.8]], "symbols": "O O Bi Sn O O Bi Bi Sn Sn O O O O O O O O O O Bi Bi Sn Sn O O O O Bi Bi Sn Sn O O O O O O O O O O Bi Bi Sn Sn O O O O Bi Bi Sn Sn O O O O O O O O O O Bi Bi Sn Sn O O O O Bi Bi Sn Sn O O O O O O O O O O Bi Bi Sn Sn O O O O Bi Bi Sn Sn O O O O O O O O Bi Sn O O Ge Ge Ni Ni Ni Ni Ge Ge Ge Ge Ni Ni Ni Ni Ge Ge Ge Ge Ni Ni Ni Ni Ge Ge Ge Ge Ni Ni Ni Ni Ge Ge Ge Ge Ni Ni Ni Ni Ge Ge Ge Ge Ni Ni Ni Ni Ge Ge Ge Ge Ni Ni Ni Ni Ge Ge Ge Ge Ni Ni Ni Ni Ge Ge Ge Ge Ni Ni Ni Ni Ge Ge", "substrate_atoms": 110, "positions_from_the_learned_potential_A": [[5.67, 8.4, 6.57], [1.16, 7.92, 6.5], [3.98, 9.72, 6.89], [7.35, 9.35, 7.06], [1.33, 0.12, 7.25], [5.92, 0.25, 7.32], [1.62, 6.99, 8.33], [5.4, 6.33, 9.0], [1.73, 1.24, 8.86], [5.66, 1.37, 8.97], [3.43, 8.52, 8.56], [7.38, 5.56, 8.92], [7.47, 2.26, 8.88], [3.71, 0.93, 8.45], [0.13, 8.5, 8.89], [4.08, 4.67, 8.78], [1.6, 10.59, 10.43], [2.17, 2.69, 10.26], [5.25, 2.57, 10.5], [5.96, 10.57, 10.36], [0.25, 4.08, 10.59], [3.64, 9.12, 10.79], [7.49, 9.26, 10.77], [3.76, 3.96, 10.66], [5.96, 7.95, 11.08], [5.23, 5.38, 11.04], [2.2, 5.23, 11.11], [1.6, 8.02, 11.12], [5.63, 1.33, 12.6], [1.88, 1.33, 12.6], [5.63, 6.63, 12.6], [1.88, 6.63, 12.6], [0.0, 2.65, 12.6], [3.75, 0.0, 12.6], [3.75, 7.49, 12.6], [0.0, 5.77, 12.6], [3.75, 3.12, 12.6], [0.0, 10.15, 12.6], [5.3, 5.31, 14.15], [5.95, 7.96, 14.15], [1.55, 7.96, 14.15], [2.2, 5.31, 14.15], [3.75, 9.28, 14.48], [0.0, 3.98, 14.48], [3.75, 3.98, 14.48], [0.0, 9.28, 14.48], [2.2, 2.65, 14.81], [1.55, 0.0, 14.81], [5.95, 0.0, 14.81], [5.3, 2.65, 14.81], [1.88, 6.63, 16.35], [5.63, 6.63, 16.35], [1.88, 1.33, 16.35], [5.63, 1.33, 16.35], [3.75, 7.96, 16.35], [0.0, 5.31, 16.35], [0.0, 2.19, 16.35], [3.75, 0.46, 16.35], [0.0, 8.42, 16.35], [3.75, 4.84, 16.35], [1.55, 0.0, 17.9], [2.2, 2.65, 17.9], [5.3, 2.65, 17.9], [5.95, 0.0, 17.9], [0.0, 3.98, 18.23], [3.75, 9.28, 18.23], [0.0, 9.28, 18.23], [3.75, 3.98, 18.23], [5.95, 7.96, 18.56], [5.3, 5.31, 18.56], [2.2, 5.31, 18.56], [1.55, 7.96, 18.56], [5.8, 1.15, 19.96], [2.05, 1.58, 20.04], [5.65, 6.61, 20.08], [1.84, 6.61, 20.08], [0.03, 2.6, 20.1], [3.78, 0.01, 20.07], [3.74, 7.45, 20.17], [7.5, 5.77, 20.09], [3.63, 3.23, 20.19], [7.36, 10.09, 20.12], [5.33, 5.25, 21.61], [6.0, 7.91, 21.66], [1.53, 8.0, 21.61], [2.2, 5.4, 21.71], [3.55, 9.15, 21.83], [7.29, 3.96, 22.18], [3.72, 4.07, 22.13], [7.47, 9.3, 22.01], [2.27, 2.67, 22.45], [1.61, 10.53, 22.3], [5.96, 0.05, 22.33], [5.3, 2.86, 22.68], [1.99, 6.46, 23.77], [5.68, 6.77, 23.74], [1.82, 1.25, 23.78], [5.69, 1.28, 23.86], [3.58, 8.28, 23.94], [7.42, 5.43, 23.78], [0.03, 2.15, 23.92], [3.75, 0.83, 24.31], [7.33, 8.53, 23.92], [3.67, 5.1, 23.91], [1.52, 10.49, 25.26], [6.07, 0.19, 25.54], [3.44, 9.49, 25.75], [7.48, 9.16, 25.84], [5.86, 7.68, 25.91], [1.76, 7.87, 26.17], [7.04, 9.3, 38.3], [3.98, 9.3, 37.65], [5.56, 0.46, 37.48], [1.7, 9.3, 37.3], [3.29, 0.46, 36.08], [6.92, 9.3, 35.93], [0.98, 0.46, 35.97], [5.51, 0.46, 35.17], [3.42, 9.3, 34.48], [0.45, 9.3, 33.71], [2.0, 0.46, 33.67], [5.67, 9.3, 33.58], [7.33, 0.45, 32.18], [3.5, 9.3, 32.1], [5.04, 0.45, 32.03], [2.08, 0.44, 31.28], [7.48, 9.3, 30.59], [4.53, 9.29, 29.71], [6.04, 0.47, 29.81], [2.22, 9.27, 29.65], [3.85, 0.48, 28.38], [7.44, 9.5, 28.29], [1.56, 0.53, 28.17], [5.94, 0.81, 27.37], [7.04, 2.22, 38.3], [3.98, 2.23, 37.65], [5.56, 3.99, 37.48], [1.7, 2.23, 37.3], [3.29, 4.0, 36.08], [6.92, 2.23, 35.93], [0.98, 3.99, 35.97], [5.51, 3.99, 35.17], [3.42, 2.23, 34.48], [0.45, 2.22, 33.71], [2.0, 3.99, 33.67], [5.67, 2.23, 33.58], [7.32, 3.99, 32.19], [3.47, 2.22, 32.12], [5.03, 3.98, 32.07], [2.06, 4.0, 31.32], [7.48, 2.23, 30.6], [4.48, 2.24, 29.83], [6.06, 3.98, 29.84], [2.2, 2.26, 29.71], [3.84, 4.03, 28.47], [0.01, 2.29, 28.27], [1.6, 4.0, 28.09], [5.94, 3.95, 27.45], [7.04, 5.76, 38.3], [3.98, 5.76, 37.65], [5.56, 7.53, 37.48], [1.7, 5.76, 37.3], [3.29, 7.53, 36.08], [6.92, 5.76, 35.93], [0.98, 7.53, 35.97], [5.51, 7.53, 35.17], [3.42, 5.76, 34.48], [0.45, 5.76, 33.71], [2.0, 7.53, 33.67], [5.67, 5.76, 33.58], [7.33, 7.54, 32.16], [3.48, 5.77, 32.14], [5.05, 7.54, 32.02], [2.08, 7.54, 31.3], [7.47, 5.75, 30.61], [4.48, 5.71, 29.94], [6.07, 7.51, 29.75], [2.18, 5.74, 29.7], [3.73, 7.43, 28.56], [0.01, 5.67, 28.31], [1.42, 7.56, 28.01], [5.67, 6.77, 27.46]], "relaxed_positions_A": [[5.67, 8.4, 6.57], [1.16, 7.92, 6.5], [3.98, 9.72, 6.89], [7.35, 9.35, 7.06], [1.33, 0.12, 7.25], [5.92, 0.25, 7.32], [1.62, 6.99, 8.33], [5.4, 6.33, 9.0], [1.73, 1.24, 8.86], [5.66, 1.37, 8.97], [3.43, 8.52, 8.56], [7.38, 5.56, 8.92], [7.47, 2.26, 8.88], [3.71, 0.93, 8.45], [0.13, 8.5, 8.89], [4.08, 4.67, 8.78], [1.6, 10.59, 10.43], [2.17, 2.69, 10.26], [5.25, 2.57, 10.5], [5.96, 10.57, 10.36], [0.25, 4.08, 10.59], [3.64, 9.12, 10.79], [7.49, 9.26, 10.77], [3.76, 3.96, 10.66], [5.96, 7.95, 11.08], [5.23, 5.38, 11.04], [2.2, 5.23, 11.11], [1.6, 8.02, 11.12], [5.63, 1.33, 12.6], [1.88, 1.33, 12.6], [5.63, 6.63, 12.6], [1.88, 6.63, 12.6], [0.0, 2.65, 12.6], [3.75, 0.0, 12.6], [3.75, 7.49, 12.6], [0.0, 5.77, 12.6], [3.75, 3.12, 12.6], [0.0, 10.15, 12.6], [5.3, 5.31, 14.15], [5.95, 7.96, 14.15], [1.55, 7.96, 14.15], [2.2, 5.31, 14.15], [3.75, 9.28, 14.48], [0.0, 3.98, 14.48], [3.75, 3.98, 14.48], [0.0, 9.28, 14.48], [2.2, 2.65, 14.81], [1.55, 0.0, 14.81], [5.95, 0.0, 14.81], [5.3, 2.65, 14.81], [1.88, 6.63, 16.35], [5.63, 6.63, 16.35], [1.88, 1.33, 16.35], [5.63, 1.33, 16.35], [3.75, 7.96, 16.35], [0.0, 5.31, 16.35], [0.0, 2.19, 16.35], [3.75, 0.46, 16.35], [0.0, 8.42, 16.35], [3.75, 4.84, 16.35], [1.55, 0.0, 17.9], [2.2, 2.65, 17.9], [5.3, 2.65, 17.9], [5.95, 0.0, 17.9], [0.0, 3.98, 18.23], [3.75, 9.28, 18.23], [0.0, 9.28, 18.23], [3.75, 3.98, 18.23], [5.95, 7.96, 18.56], [5.3, 5.31, 18.56], [2.2, 5.31, 18.56], [1.55, 7.96, 18.56], [5.74, 1.17, 20.17], [2.05, 1.52, 20.04], [5.63, 6.62, 20.1], [1.86, 6.61, 20.07], [0.17, 2.71, 20.13], [3.89, -0.1, 20.15], [3.75, 7.48, 20.19], [7.5, 5.78, 20.1], [3.68, 3.13, 20.11], [7.37, 10.12, 20.12], [5.28, 5.35, 21.66], [6.06, 7.89, 21.72], [1.52, 8.08, 21.47], [2.21, 5.2, 21.48], [3.46, 8.92, 21.99], [7.76, 4.17, 22.02], [3.79, 4.02, 22.02], [7.5, 9.33, 22.0], [2.18, 2.65, 22.24], [1.62, 10.53, 22.39], [6.02, 0.1, 22.34], [5.27, 2.67, 22.27], [2.38, 6.0, 24.72], [5.96, 6.78, 23.71], [1.79, 1.38, 23.75], [5.7, 1.46, 23.77], [3.56, 7.43, 23.63], [7.99, 5.73, 23.69], [0.03, 2.33, 23.91], [3.73, 1.12, 24.33], [7.31, 8.62, 23.92], [3.6, 4.47, 23.96], [1.49, 10.72, 25.3], [6.06, 0.35, 25.45], [3.51, 9.92, 25.85], [7.47, 9.32, 25.8], [5.8, 7.86, 25.9], [1.76, 8.14, 26.22], [7.01, 9.49, 38.25], [3.95, 9.49, 37.6], [5.52, 0.65, 37.44], [1.66, 9.49, 37.25], [3.26, 0.65, 36.04], [6.89, 9.5, 35.88], [0.94, 0.65, 35.93], [5.48, 0.65, 35.12], [3.38, 9.49, 34.43], [0.41, 9.49, 33.66], [1.96, 0.65, 33.62], [5.63, 9.49, 33.53], [7.25, 0.65, 32.14], [3.42, 9.5, 32.08], [4.97, 0.66, 31.97], [2.01, 0.66, 31.22], [7.43, 9.51, 30.54], [4.47, 9.48, 29.72], [5.95, 0.67, 29.76], [2.17, 9.46, 29.62], [3.83, 0.55, 28.19], [7.41, 9.72, 28.26], [1.55, 0.72, 28.09], [5.97, 0.87, 27.31], [7.01, 2.42, 38.25], [3.95, 2.42, 37.6], [5.52, 4.19, 37.44], [1.66, 2.42, 37.25], [3.26, 4.19, 36.04], [6.89, 2.42, 35.88], [0.94, 4.19, 35.93], [5.48, 4.19, 35.12], [3.38, 2.42, 34.43], [0.41, 2.42, 33.66], [1.96, 4.19, 33.62], [5.63, 2.42, 33.53], [7.24, 4.17, 32.15], [3.4, 2.42, 32.1], [4.96, 4.16, 32.01], [1.99, 4.18, 31.26], [7.44, 2.41, 30.54], [4.41, 2.42, 29.69], [6.0, 4.16, 29.78], [2.16, 2.49, 29.61], [3.77, 4.27, 28.34], [-0.05, 2.46, 28.22], [1.52, 4.2, 27.91], [5.93, 4.12, 27.38], [7.01, 5.96, 38.25], [3.95, 5.96, 37.6], [5.52, 7.72, 37.44], [1.66, 5.96, 37.25], [3.26, 7.73, 36.04], [6.89, 5.96, 35.88], [0.94, 7.73, 35.93], [5.48, 7.73, 35.12], [3.38, 5.96, 34.43], [0.41, 5.96, 33.66], [1.96, 7.73, 33.62], [5.63, 5.96, 33.53], [7.25, 7.73, 32.12], [3.41, 5.96, 32.1], [4.97, 7.74, 31.97], [2.0, 7.73, 31.25], [7.43, 5.94, 30.56], [4.43, 5.88, 29.9], [5.99, 7.7, 29.72], [2.13, 5.92, 29.64], [3.69, 7.61, 28.57], [-0.04, 5.89, 28.28], [1.37, 7.77, 28.01], [5.6, 6.91, 27.41]], "largest_force_eV_per_A": 0.021}, "notes_on_the_results": {"warnings": ["Bi₂Sn₂O₇'s bare levels, and so the dipole, are those of its partly filled plane, and may be far from a real surface's. So may the line-up, where the crystals hardly bond.", "The comparison with measurements had no search of the whole zone, and took every spin–orbit shift from r²SCAN, so it doesn't test how the edges of Bi₂Sn₂O₇ are found here."]}, "run_times": ["structure search with the learned potential PET-MAD and D3 (182 atoms): 607 s on 16 vCPUs (Intel Xeon).", "r²SCAN+rVV10 potentials and edges of a bulk crystal in our DFT code (22 atoms): 18 s on 16 vCPUs (AMD EPYC).", "HSE06 band edges of a bulk crystal in our DFT code (22 atoms): 12 s on 60 vCPUs (AMD EPYC).", "r²SCAN+rVV10 relaxation of a slab in our DFT code, 6 runs (72 to 182 atoms): 70 to 1,412 s each on 16 vCPUs (AMD EPYC, Intel Xeon).", "r²SCAN+rVV10 single point of a slab in our DFT code, 2 runs (182 atoms): 351 to 388 s each on 60 vCPUs (Intel Xeon).", "r²SCAN+rVV10 single point of a slab in our DFT code, 3 runs (72 to 110 atoms): 83 to 204 s each on 16 vCPUs (AMD EPYC, Intel Xeon).", "HSE06 band edges of Bi₂Sn₂O₇, at listed points and over the zone, in our DFT code (22 atoms): 24 s on 16 vCPUs (AMD EPYC).", "HSE06 band edges of Bi₂Sn₂O₇ over the zone, without and with spin–orbit coupling, each started from r²SCAN, in our DFT code (22 atoms): 488 s on 16 vCPUs (Intel Xeon)."]}